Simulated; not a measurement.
{"subject": "Segregation of Pt to the (11-22)[1-100] symmetric tilt boundary of Ru (hcp)", "series": ["Guests at the (11-22)[1-100] symmetric tilt boundary of Ru (hcp), in which the guest changes", "Pt at the grain boundaries of Ru (hcp), in which the boundary changes", "Pt at the (11-22)[1-100] symmetric tilt boundary of hcp metals, in which the host changes"], "method": "Plane-wave PAW r²SCAN, at a cutoff of 570 eV, with no spin–orbit coupling, zero-point energy or entropy. The periodic cell has 176 sites and one guest for every 0.95 nm² of the boundary, 10.1 Å from its images. Its size is fixed, and its second boundary, whose atoms are held, is 12.7 Å away. The learned potential PET-MAD proposed forms at the boundary from 19 starts. r²SCAN relaxed 4 of those forms, mostly the likeliest to be lowest. The perfect crystal, in a cell of 96 sites, was searched likewise. The starts had the guest both on sites and in holes, and an atom that it replaces goes to the perfect crystal. A guest beside a vacancy wasn't tried, and a large one may lie lower there. Relaxations ran to 0.015 eV/Å, looser than the program's default, on 4 k-points with a Gaussian smearing of 0.25 eV. Each energy is a single point on 25 k-points, at a smearing of 0.15 eV, with a search for lower electronic states, extrapolated to no smearing. In those the program solves a few k-points and interpolates to the rest, which isn't its default, and the search's trials take a coarser mesh. The other cells' meshes are about as dense. The other methods are such single points on r²SCAN's lowest structures, scaled to their own volume of Ru: PBEsol (360 eV, lengths × 0.9954) and RPBE (360 eV, lengths × 1.0116). Neighbours are an element's atoms up to 1.25 times as far as its nearest. A segregation energy is a form's energy less that of the guest's lowest form in the perfect crystal, so a negative one means that the boundary binds it. Whether the guest would dissolve or precipitate isn't tested.", "known_errors": "In our tests on 14 cases in metals, twice the area moved the lowest segregation energy by 0.04 eV on average (6% of the mean size, and at most 0.20 eV), and the change in the work of separation by 0.05 eV on average (5% of the mean size, and at most 0.39 eV). Harder searches on other potentials found a form over 0.05 eV lower, in the bulk or at the boundary, in none of 40 random cases, and on the faces in 1 of 40.", "lab_check": "This sort missed its lab check, of segregation energies in metals. Differences between guests' enthalpies in one metal were off by 0.43 eV, or 139% of their measured size. The median of three of our higher-energy boundaries stood for a polycrystal. Ours is the lowest site's energy at 0 K, while a measurement is made hot, and averages over many sites.", "clean_boundary": {"method": "r²SCAN", "crystal": "hcp", "disorientation_deg": 64.8, "energy_J_m2": 0.768, "excess_volume_A": 0.13, "work_of_separation_J_m2": 6.07, "roomiest_hole_radius_A": 2.03, "roomiest_hole_radius_in_the_bulk_A": 1.89, "repeat_in_coincidence_cells": 1, "found_by": "A search of 2,347 trials on interatomic potentials, ranked by the learned PET-MAD, varied the grains' slide, the boundary's number of atoms and its repeat, at the crystal's composition. r²SCAN relaxed the lowest candidates, and this is the lowest of those that ended soundly, or the simplest that ties with it."}, "in_the_perfect_crystal": [{"form": "in place of Ru", "r²SCAN": {"site_without_the_guest": {"neighbours": "12 Ru at a mean 2.67 Å", "Voronoi_volume_A3": 13.5}, "guest_to_neighbours_A": {"Ru": [2.67, 2.67, 2.67, 2.67, 2.67, 2.67, 2.72, 2.72, 2.72, 2.72, 2.72, 2.72]}, "guest_Voronoi_volume_A3": 13.9, "largest_move_of_the_host_A": 0.03, "guest_Bader_charge_e": -0.56}}], "at_the_boundary": [{"form": "in place of Ru, on the plane (the roomiest site)", "such_places_per_nm2": 8.46, "r²SCAN": {"site_without_the_guest": {"neighbours": "12 Ru at a mean 2.71 Å", "Voronoi_volume_A3": 14.2}, "guest_to_neighbours_A": {"Ru": [2.66, 2.7, 2.71, 2.71, 2.73, 2.73, 2.74, 2.74, 2.77, 2.77, 2.77, 2.77]}, "guest_Voronoi_volume_A3": 14.6, "largest_move_of_the_host_A": 0.03, "guest_Bader_charge_e": -0.58, "segregation_energy_eV": -0.19}}, {"form": "in place of Ru, 1.2 Å from the plane", "such_places_per_nm2": 16.92, "r²SCAN": {"site_without_the_guest": {"neighbours": "11 Ru at a mean 2.66 Å", "Voronoi_volume_A3": 13.8}, "guest_to_neighbours_A": {"Ru": [2.56, 2.65, 2.65, 2.66, 2.68, 2.69, 2.69, 2.69, 2.7, 2.76, 2.78]}, "guest_Voronoi_volume_A3": 14.3, "largest_move_of_the_host_A": 0.05, "guest_Bader_charge_e": -0.55, "segregation_energy_eV": -0.07}}, {"form": "in place of Ru, 2.3 Å from the plane", "such_places_per_nm2": 16.92, "r²SCAN": {"site_without_the_guest": {"neighbours": "12 Ru at a mean 2.68 Å", "Voronoi_volume_A3": 13.6}, "guest_to_neighbours_A": {"Ru": [2.65, 2.67, 2.68, 2.68, 2.7, 2.7, 2.7, 2.72, 2.73, 2.74, 2.75, 2.75]}, "guest_Voronoi_volume_A3": 14.0, "largest_move_of_the_host_A": 0.05, "guest_Bader_charge_e": -0.58, "segregation_energy_eV": -0.02}}, {"form": "in place of Ru, 3.5 Å from the plane (the tightest site)", "such_places_per_nm2": 16.92, "r²SCAN": {"site_without_the_guest": {"neighbours": "12 Ru at a mean 2.67 Å", "Voronoi_volume_A3": 13.4}, "guest_to_neighbours_A": {"Ru": [2.66, 2.66, 2.67, 2.67, 2.67, 2.68, 2.69, 2.71, 2.72, 2.72, 2.73, 2.75]}, "guest_Voronoi_volume_A3": 13.8, "largest_move_of_the_host_A": 0.04, "guest_Bader_charge_e": -0.57, "segregation_energy_eV": -0.01}}], "lowest_form": {"segregation_energy_eV": {"r²SCAN": -0.19, "PBEsol": -0.17, "RPBE": -0.17}, "agreement": "The methods agree on the sign. In r²SCAN, PBEsol and RPBE the boundary binds the guest. They span 0.02 eV, or 11% of the largest."}, "cohesion": {"method": "The cell is parted at the weakest cut that was found for the clean boundary (others may be as weak) by 13 Å of vacuum, with a dipole correction, and relaxed. The change in the work of separation is the guest's energy on the faces less that in its lowest form at the boundary (Rice and Wang's measure), so a positive one strengthens it and a negative one embrittles it. This is ideal brittle parting, with no plasticity, and it matters only as far as the guest gathers there. r²SCAN relaxed 3 of the potential's forms on the faces.", "lab_check": "This sort passed its lab check, of the sign of a guest's effect on cohesion in metals. Most of those measurements are loose, and the size of the change is unchecked.", "doubts": ["Some of these results are doubtful; see the notes after them."], "with_the_guest_in_its_lowest_form_on_or_just_under_either_face": {"form": "in place of Ru, in the outermost plane of a face", "r²SCAN": {"site_without_the_guest": {"neighbours": "7 Ru at a mean 2.61 Å"}, "guest_to_neighbours_A": {"Ru": [2.62, 2.66, 2.66, 2.68, 2.68, 2.7, 2.7]}, "largest_move_of_the_host_A": 0.05, "guest_Bader_charge_e": -0.55, "change_in_work_function_eV": 0.07, "segregation_energy_eV": -0.89}, "change_in_work_of_separation_eV_per_guest": {"r²SCAN": -0.7, "PBEsol": -0.7, "RPBE": -0.71}, "at_this_coverage": {"r²SCAN": {"J_m2": -0.12, "percent_of_the_clean_work": -2.0}}, "agreement": "The methods agree on the sign. In r²SCAN, PBEsol and RPBE it lowers the work of separation of the boundary. They span 0.01 eV, or 1% of the largest."}, "with_the_guest_left_where_that_cut_finds_it": "the same form", "notes_on_the_results": {"doubts": ["In r²SCAN, on the faces, the cell without the guest is magnetic, which may be an artefact."]}}, "structure": {"about": "The lowest form at the boundary, relaxed in r²SCAN, in Å, from the guest outwards. The boundary is normal to z.", "cell": [[9.367, 5.048, 0.0], [0.0, 10.095, 0.0], [0.0, 0.0, 25.381]], "atoms": "Pt 0.00 0.00 0.00; Ru -0.83 -2.52 0.00; Ru -0.82 2.57 0.00; Ru 1.54 1.84 1.26; Ru 1.54 1.84 -1.26; Ru -0.82 1.13 -2.34; Ru -0.82 1.13 2.34; Ru 0.00 -1.42 2.34; Ru 0.00 -1.42 -2.35; Ru -2.36 -0.71 1.25; Ru 2.36 -0.71 1.26; Ru 2.36 -0.71 -1.26; Ru -2.36 -0.71 -1.25; Ru 1.53 -3.23 1.25; Ru 1.53 -3.23 -1.25; Ru 1.54 0.39 3.51; Ru 1.54 0.39 -3.51; Ru -3.16 1.82 1.25; Ru -3.16 1.82 -1.25; Ru 0.00 3.64 2.33; Ru 0.00 3.64 -2.33; Ru 3.87 -2.50 0.00; Ru 3.88 2.55 0.00; Ru -0.82 -3.94 -2.33; Ru -0.82 -3.94 2.33; Ru 3.87 1.12 2.33; Ru 3.87 1.12 -2.33; Ru -4.68 0.03 0.00; Ru -3.15 -3.23 1.25; Ru -3.15 -3.23 -1.25; Ru -0.80 -0.33 4.63; Ru -0.80 -0.33 -4.63; Ru 2.33 -2.14 3.51; Ru 2.33 -2.14 -3.51; Ru -3.15 0.39 -3.51; Ru -3.15 0.39 3.51; Ru -2.36 -2.14 3.51; Ru -2.36 -2.14 -3.51; Ru 0.00 -5.03 0.00; Ru 2.34 4.34 -1.25; Ru 2.34 4.34 1.25; Ru 2.33 2.91 3.51; Ru -0.02 2.19 4.63; Ru 2.33 2.91 -3.51; Ru -0.02 2.19 -4.63; Ru -2.36 2.91 3.51; Ru -2.36 2.91 -3.51; Ru 4.68 -1.41 -2.32; Ru 4.68 -1.41 2.32; Ru -4.68 -1.41 2.32; Ru -4.68 -1.41 -2.33; Ru -0.02 -2.85 4.62; Ru -0.02 -2.85 -4.62; Ru 3.88 -0.33 4.62; Ru 3.88 -0.33 -4.63; Ru 1.54 -1.07 5.79; Ru 1.54 -1.07 -5.79; Ru -2.35 -5.75 1.25; Ru -2.35 -5.75 -1.25; Ru 2.32 1.46 5.78; Ru 2.32 1.45 -5.79; Ru -2.36 1.45 5.79; Ru -2.36 1.45 -5.79; Ru -3.15 -4.66 -3.51; Ru -3.15 -4.66 3.51; Ru 1.54 5.43 3.51; Ru 1.54 5.44 -3.51; Ru -3.14 -1.07 5.79; Ru -3.14 -1.07 -5.79; Ru -4.68 -5.02 0.00; Ru 4.66 2.19 4.62; Ru 4.66 2.19 -4.63; Ru -0.02 0.74 6.91; Ru -0.02 0.74 -6.91; Ru -0.80 -5.38 4.63; Ru -0.80 -5.38 -4.63; Ru -0.80 -1.78 6.91; Ru -0.80 -1.78 -6.91; Ru 1.54 3.98 5.79; Ru 1.54 3.98 -5.79; Ru 2.32 -3.59 5.79; Ru 2.32 -3.59 -5.79; Ru -2.36 -3.59 5.79; Ru -2.36 -3.59 -5.79; Ru 3.87 6.16 2.32; Ru 3.87 6.16 -2.32; Ru 3.88 4.72 4.62; Ru 3.88 4.72 -4.62; Ru -0.80 3.27 6.91; Ru -0.80 3.27 -6.91; Ru 3.88 -1.78 6.91; Ru 3.88 -1.78 -6.91; Ru -0.02 -4.30 6.91; Ru -0.02 -4.30 -6.92; Ru 4.67 0.74 6.91; Ru 4.67 0.74 -6.91; Ru 2.32 0.00 8.07; Ru 2.32 0.00 -8.07; Ru -2.36 0.00 8.07; Ru -2.36 0.00 -8.07; Ru 3.88 3.27 6.91; Ru 3.88 3.27 -6.91; Ru 1.54 -2.52 8.07; Ru 1.54 -2.52 -8.07; Ru 1.54 2.53 8.07; Ru 1.54 2.53 -8.07; Ru -3.14 -6.12 5.79; Ru -3.14 -6.12 -5.79; Ru -3.14 -2.52 8.07; Ru -3.14 -2.52 -8.07; Ru -3.14 2.53 8.07; Ru -3.14 2.53 -8.07; Ru -0.02 -0.71 9.19; Ru -0.02 -0.72 -9.19; Ru -0.80 1.81 9.18; Ru -0.81 1.81 -9.19; Ru -0.80 -3.24 9.18; Ru -0.81 -3.24 -9.19; Ru 4.66 7.24 -4.63; Ru 4.67 7.24 4.62; Ru 2.32 5.05 8.07; Ru 2.32 5.05 -8.07; Ru -2.36 -5.04 8.07; Ru -2.36 -5.04 -8.07; Ru 3.88 1.81 9.18; Ru 3.88 1.81 -9.19; Ru 4.67 5.79 6.91; Ru 4.66 5.79 -6.91; Ru -0.02 4.33 9.19; Ru -0.02 4.33 -9.19; Ru 4.67 -0.71 9.19; Ru 4.67 -0.71 -9.19; Ru 1.52 1.09 10.36; Ru 1.52 1.09 -10.37; Ru 2.34 -1.44 10.37; Ru -2.34 -1.44 10.37; Ru 2.34 -1.44 -10.37; Ru -2.35 -1.44 -10.37; Ru -3.16 1.09 10.36; Ru -3.16 1.09 -10.37; Ru 4.67 4.33 9.19; Ru 4.67 4.33 -9.19; Ru 1.52 -3.96 10.37; Ru 1.52 -3.96 -10.37; Ru 2.34 3.61 10.37; Ru -2.34 3.61 10.37; Ru 2.34 3.61 -10.37; Ru -2.34 3.61 -10.37; Ru -0.81 0.38 11.44; Ru -0.81 0.38 -11.44; Ru -3.16 -3.96 10.37; Ru -3.16 -3.96 -10.37; Ru -0.01 -2.15 11.44; Ru -0.01 -2.15 -11.44; Ru -0.01 2.90 11.44; Ru -0.01 2.90 -11.44; Ru 3.87 0.38 11.44; Ru 3.87 0.38 -11.44; Ru 3.88 6.86 9.18; Ru 3.88 6.86 -9.19; Ru -0.81 -4.67 11.44; Ru -0.81 -4.67 -11.44; Ru 4.67 -2.15 11.44; Ru 4.67 -2.15 -11.44; Ru 4.67 2.90 11.44; Ru 4.67 2.90 -11.44; Ru 1.52 -0.36 12.69; Ru -3.16 -0.36 12.69; Ru 2.34 2.17 12.69; Ru -2.35 2.17 12.69; Ru 2.34 -2.88 12.69; Ru -2.35 -2.88 12.69; Ru 3.87 5.42 11.44; Ru 3.87 5.42 -11.44; Ru 1.52 4.69 12.69; Ru -3.16 -5.40 12.69"}, "run_times": ["relaxations with the learned potential PET-MAD, which propose the guest's sites, 3 runs (96 to 176 atoms): 96 to 220 s each on 16 vCPUs (AMD EPYC, Intel Xeon).", "r²SCAN relaxation, 4 runs (96 to 97 atoms): 98 to 695 s each on 8 vCPUs (AMD EPYC).", "r²SCAN single point, with a search for lower electronic states, in the DFT code (96 atoms): 32 s on one H200.", "r²SCAN single point, with a search for lower electronic states, in the DFT code (96 atoms): 1,720 s on 16 vCPUs (Intel Xeon).", "PBEsol stresses of the perfect crystal, for its lattice, in the DFT code (2 atoms): 13 s on 16 vCPUs (AMD EPYC).", "PBEsol single point, with a search for lower electronic states, in the DFT code, 2 runs (96 atoms): 268 to 283 s each on 8 vCPUs (AMD EPYC).", "RPBE stresses of the perfect crystal, for its lattice, in the DFT code (2 atoms): 13 s on 16 vCPUs (AMD EPYC).", "RPBE single point, with a search for lower electronic states, in the DFT code, 2 runs (96 atoms): 371 to 461 s each on 8 vCPUs (AMD EPYC).", "r²SCAN relaxation, 6 runs (176 atoms): 214 to 510 s each on 16 vCPUs (AMD EPYC, Intel Xeon).", "r²SCAN single point, with a search for lower electronic states, in the DFT code (176 atoms): 1,367 s on 32 vCPUs (AMD EPYC).", "r²SCAN single point, with a search for lower electronic states, in the DFT code, 6 runs (176 atoms): 78 to 532 s each on one H100.", "PBEsol single point, with a search for lower electronic states, in the DFT code, 4 runs (176 atoms): 26 to 30 s each on one H100.", "RPBE single point, with a search for lower electronic states, in the DFT code, 4 runs (176 atoms): 26 to 49 s each on one H100.", "r²SCAN relaxation, 2 runs (176 atoms): 212 to 326 s each on one H100.", "r²SCAN relaxation, 3 runs (176 to 177 atoms): 4,827 to 11,377 s each on 32 vCPUs (AMD EPYC, Intel Xeon)."]}